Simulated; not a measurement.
{"property": "segregation of a dopant, solute or vacancy to a planar fault", "host": "RhAl", "host_structure": "B2", "fault": "antiphase boundary on (1 1 0), with a shift of 1/2[1 -1 1]", "guest": "Ta on a site of Rh", "series": ["Guests on sites of Rh at the antiphase boundary on (1 1 0), with a shift of 1/2[1 -1 1] in B2 RhAl"], "definition": "A segregation energy is that of the cell with the guest at a site, less that with it at the reference, 11.6 Å from the fault's middle. A negative one means that the fault binds the guest. As the clean fault relaxed, its two sides moved 0.8 Å sideways from the ideal structure's.", "method": "r²SCAN, with plane waves and PAW, in a fixed periodic cell of 132 sites, in which the faults lie 23 Å apart and the guest 8.4 Å from its images. The learned potential PET-MAD, which knows no charge, relaxed 15 starts, with the guest or its neighbours pushed off each site. r²SCAN relaxed every atom, from each ideal site, keeping each start's symmetry. The plane waves faded out smoothly about a cutoff of 450 eV, with Gaussian smearing of 0.2 eV, and energies are taken to zero width. It was relaxed on 3×3×1 k-points, and its energy is on 9×8×2. The DFT code's search for lower electronic states ran on each final structure, on the coarser mesh, and included magnetic ones. PBEsol and RPBE repeated the main sites as single points on r²SCAN's structures, at 360 and 360 eV. The structures were scaled by 0.998 for PBEsol and 1.014 for RPBE, which brings the pure host to that functional's own volume. There is no spin–orbit coupling, and no vibration or temperature. Neighbours are listed out to 3.15 Å, or to 1.22 times the nearest one's distance if that is more. The ideal sites, and any forms of the potential's, were relaxed both from a moment of 2 μB on the guest and from none.", "known_errors": "These segregation energies haven't been checked against measurements. Wider or longer cells, or denser k-meshes, moved the energies of ten substitutional solutes in nonmagnetic elemental metals by 0.005 eV (5%) on average, and at most by 0.02. Larger cells weren't tried in compounds. A search with three times the starts and no symmetry changed one of 13 cases drawn at random, none of them an interstitial, by over 0.01 eV. That was Ni in TiN, by 0.06, which can leave its site in several directions. A metal's expansion is an estimate, corrected by the finer mesh's stress and a guessed stiffness, and can differ by 0.05 Å from its relaxed structure's.", "doubts": ["Some of these results are doubtful; see the notes after them."], "segregation_energy_on_the_site_nearest_the_fault's_middle_eV": {"r2SCAN": -0.991, "PBEsol": -1.04, "RPBE": -0.925}, "agreement": "The methods agree on the sign. They span 0.115, or 12% of their mean size.", "sites": [{"height_ang": 1.15, "segregation_energy_eV": {"r2SCAN": -0.991, "PBEsol": -1.04, "RPBE": -0.925}, "r2SCAN": {"without_the_guest": {"neighbours_ang": "2 Al at 2.518, 1 Al at 2.560, 2 Al at 2.568, 2 Al at 2.594, 1 Rh at 2.924, 2 Rh at 2.979, 2 Rh at 2.995, 1 Rh at 3.028", "bader_charge_e": -2.16}, "neighbours_ang": "2 Rh at 2.635, 2 Al at 2.669, 1 Al at 2.685, 2 Al at 2.776, 2 Al at 2.802, 1 Rh at 2.885, 1 Rh at 2.895, 1 Rh at 3.012, 1 Rh at 3.192", "move_off_the_site_ang": 0.33, "segregation_on_the_coarser_mesh_eV": -1.055}}, {"height_ang": 3.26, "segregation_energy_eV": {"r2SCAN": -0.001, "PBEsol": -0.075, "RPBE": -0.076}, "r2SCAN": {"without_the_guest": {"neighbours_ang": "2 Al at 2.539, 4 Al at 2.580, 2 Al at 2.648, 1 Rh at 2.924, 1 Rh at 2.955, 1 Rh at 2.972, 2 Rh at 2.979, 1 Rh at 3.028", "bader_charge_e": -2.08}, "neighbours_ang": "1 Rh at 2.559, 2 Al at 2.675, 2 Al at 2.713, 2 Al at 2.740, 2 Al at 2.756, 1 Rh at 2.942, 1 Rh at 2.948, 1 Rh at 2.962, 1 Rh at 3.046, 1 Rh at 3.110", "move_off_the_site_ang": 0.21, "bader_charge_e": 0.26, "moment_muB": 0.32, "segregation_on_the_coarser_mesh_eV": -0.052}}, {"height_ang": 5.34, "segregation_energy_eV": {"r2SCAN": 0.058}, "r2SCAN": {"without_the_guest": {"neighbours_ang": "2 Al at 2.559, 4 Al at 2.580, 2 Al at 2.621, 1 Rh at 2.955, 2 Rh at 2.971, 3 Rh at 2.978", "bader_charge_e": -2.09}, "neighbours_ang": "2 Al at 2.664, 3 Al at 2.672, 1 Al at 2.679, 1 Al at 2.691, 1 Al at 2.696, 1 Rh at 2.906, 1 Rh at 2.954, 2 Rh at 2.967, 1 Rh at 3.011, 1 Rh at 3.020", "move_off_the_site_ang": 0.05, "bader_charge_e": -0.42, "moment_muB": 1.11, "segregation_on_the_coarser_mesh_eV": 0.023}}, {"height_ang": 9.54, "segregation_energy_eV": {"r2SCAN": 0.001}, "r2SCAN": {"without_the_guest": {"neighbours_ang": "6 Al at 2.579, 2 Al at 2.587, 3 Rh at 2.974, 3 Rh at 2.979", "bader_charge_e": -2.13}, "neighbours_ang": "4 Al at 2.658, 2 Al at 2.663, 2 Al at 2.668, 2 Rh at 2.977, 2 Rh at 2.986, 2 Rh at 2.995", "move_off_the_site_ang": 0.0, "bader_charge_e": -0.66, "moment_muB": 1.18, "segregation_on_the_coarser_mesh_eV": 0.003}}, {"height_ang": 11.64, "role": "the reference", "stands_at_eV": 0.0, "r2SCAN": {"without_the_guest": {"neighbours_ang": "8 Al at 2.580, 6 Rh at 2.978", "bader_charge_e": -2.14}, "neighbours_ang": "4 Al at 2.657, 4 Al at 2.665, 2 Rh at 2.978, 4 Rh at 2.993", "move_off_the_site_ang": 0.0, "bader_charge_e": -0.68, "moment_muB": 1.17}}], "relaxation_volume_at_the_reference_from_the_cell's_pressure_r2SCAN_ang3": 7.5, "clean_fault_r2SCAN": {"energy_mJ_per_m2": 744, "expansion_along_the_normal_ang": 0.2, "volume_for_each_site_ang3": 13.33}, "perfect_crystal_r2SCAN": {"space_group": "Pm-3m (221)", "unstrained_cell_to_which_the_indices_refer": {"a_ang": 2.979, "b_ang": 2.979, "c_ang": 2.979, "alpha": 90.0, "beta": 90.0, "gamma": 90.0}, "bulk_modulus_at_fixed_shape_and_sites_GPa": 213}, "structures_r2SCAN": {"about": "The atoms are those nearest the guest, in Å from it, with z along the fault's normal.", "cell_ang": [[0.0, 8.425, 0.0], [-8.936, 0.0, 0.0], [-1.489, 0.828, 23.366]], "at_a_height_of_1.15_ang": ["Ta 0.000 0.000 0.000", "Rh -1.447 -0.723 -2.077", "Rh 1.455 -0.726 -2.075", "Al -1.630 -2.101 0.197", "Al 1.641 -2.099 0.198", "Al 0.001 1.517 -2.215", "Al -1.468 2.349 0.137", "Al 1.480 2.346 0.138", "Al -1.508 0.129 2.356", "Al 1.519 0.129 2.354", "Rh -2.868 0.186 0.251", "Rh 2.878 0.186 0.250", "Rh 0.006 -1.936 2.308", "Rh 0.005 2.193 2.319", "Al 0.002 -2.847 -2.051", "Al -2.967 1.367 -2.063", "Al 2.971 1.366 -2.062", "Rh 0.005 -4.006 0.251", "Al 0.003 -0.698 -4.192", "Rh -2.988 -1.985 2.363", "Rh 3.000 -1.986 2.362", "Rh -2.976 2.213 2.340", "Rh 1.511 3.498 -2.174", "Rh -1.506 3.500 -2.176", "Rh 2.988 2.214 2.339", "Rh 0.006 0.113 4.446", "Al -3.012 -2.867 -2.080", "Al 3.015 -2.868 -2.080", "Rh -1.502 1.396 -4.260", "Rh 1.505 1.397 -4.259"], "at_the_reference": ["Ta 0.000 0.000 0.000", "Al -1.535 2.169 0.000", "Al -1.535 -2.169 0.000", "Al 1.535 2.169 0.000", "Al 1.535 -2.169 0.000", "Al -1.534 0.000 2.178", "Al 1.534 0.000 -2.178", "Al -1.534 0.000 -2.180", "Al 1.534 0.000 2.180", "Rh 2.978 0.000 0.000", "Rh -2.978 0.000 0.000", "Rh 0.001 2.111 -2.120", "Rh -0.001 -2.111 2.120", "Rh 0.001 -2.113 -2.119", "Rh -0.001 2.113 2.119", "Rh 0.000 4.213 0.000", "Rh 0.001 0.000 -4.231", "Rh -0.001 0.000 4.231", "Rh 2.988 2.116 2.121", "Rh -2.988 2.115 -2.121", "Rh 2.988 -2.115 2.121", "Rh -2.988 -2.116 -2.121", "Rh -2.989 2.116 2.122", "Rh -2.989 -2.115 2.121", "Rh 2.989 2.115 -2.121", "Rh 2.989 -2.116 -2.122"]}, "notes_on_the_results": {"doubts": ["The guest's moment differs by over 1 μB between sites, so their energies are of unlike magnetic states.", "In PBEsol the largest moments at the main sites are 0, 0 and 0 μB, unlike r²SCAN's, so its energies are of another magnetic state."]}, "run_times": ["r²SCAN relaxation of the perfect crystal, in the DFT code (2 atoms): 13 s on 8 vCPUs (AMD EPYC).", "a search of a boundary's structures on the learned potential PET-MAD (22 atoms): 45 s on 16 vCPUs (AMD EPYC).", "r²SCAN relaxation of a fault, with single points of it and of the perfect crystal, in the DFT code (22 atoms): 514 s on 16 vCPUs (AMD EPYC).", "a search of a guest's sites and forms on the learned potential PET-MAD (132 atoms): 44 s on 16 vCPUs (Intel Xeon).", "r²SCAN runs of the wide cell without a guest, in the DFT code, 2 runs (132 atoms): 329 to 383 s each on 16 vCPUs (AMD EPYC, Intel Xeon 6975P-C).", "r²SCAN relaxation and single point of a guest at one site, in the DFT code, 10 runs (132 atoms): 1,079 to 4,642 s each on 32 vCPUs (AMD EPYC, AMD EPYC 9755, Intel Xeon, Intel Xeon 6975P-C).", "PBEsol search for the perfect crystal's volume, in the DFT code (2 atoms): 5 s on 8 vCPUs (AMD EPYC).", "PBEsol single points on r²SCAN's structures, in the DFT code, 2 runs (132 atoms): 970 to 1,131 s each on 16 vCPUs (Intel Xeon, Intel Xeon 6975P-C).", "PBEsol single points on r²SCAN's structures, in the DFT code (132 atoms): 34 s on one H100.", "RPBE search for the perfect crystal's volume, in the DFT code (2 atoms): 7 s on 8 vCPUs (AMD EPYC).", "RPBE single points on r²SCAN's structures, in the DFT code, 2 runs (132 atoms): 873 to 1,298 s each on 16 vCPUs (Intel Xeon, Intel Xeon 6975P-C).", "RPBE single points on r²SCAN's structures, in the DFT code (132 atoms): 35 s on one H100."]}